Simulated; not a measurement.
{"material": "P6₃/mmc ZrNi₃(0001) on I-42d CuAlS₂(103)", "family": "metals on semiconductors and insulators", "design": {"substrate": "CuAlS2", "film": "ZrNi3", "fit": 1}, "method": "One abrupt interface between two stoichiometric slabs in vacuum, at 0 K, with the film strained to the substrate. Indices are on the axes of each space group's standard setting. Each crystal was relaxed beforehand in r²SCAN+rVV10 in VASP. The learned potential PET-MAD ranked its faces and endings, and with D3 chose the arrangement, and but for magnetic metals and some other magnets set the film's thinning and inner displacements and each slab's far face, which DFT holds as they are. r²SCAN+rVV10 in our DFT code (PAW, 480 eV, dipole correction) relaxed up to 6 Å on each side of the interface, and the same atoms of each slab alone, for up to three pairs of endings. The values are those of the pair with the highest work of separation less the cost of its two cuts, which is the potential's less what the bare slabs gain in DFT. Band edges are those of the unstrained bulk crystals in HSE06, plus any spin–orbit shift from r²SCAN in VASP, lined up by the atoms' potentials in each slab's middle, and followed to the interface along any field there.", "check_against_measurements": {"summary": "The barriers were compared with published measurements on 249 pairs, whatever face was measured and with a pair's two barriers related by its measured gap, and were 0.45 eV off for electrons and 0.53 for holes (root mean square), with the largest misses on wide gaps. Their differences between two substrates under one metal beat predicting none, though for electrons only narrowly without the gaps of over 5 eV, but those between two metals on one substrate didn't: they were 0.44 eV off against 0.38, though 70% of those measured at 0.2 eV or more had the right sign. The works were compared with those of 62 pairs, mostly from liquid drops on ceramics or glass and then raised by 28% (the median by which the solid metals' calculated surface energies exceed their liquids' measured surface tensions), and were 0.76 J/m² too high on average, most of all on nitrides, SiC and diamond, and their differences were worse than predicting none (1.04 against 0.54 J/m²). The dipole is unchecked. Where two metals' barriers were calculated to differ by 0.65 eV or more, the measured difference was typically a third of that, so a ranking of metals is the calculation's, and may not hold in real contacts. The 25 electron barriers that were calculated at 0.6 eV or less, with 1.5 eV or more for holes, were 0.5 eV too low on average. About a fifth of the library was added after this comparison: most of its magnets, ordered alloys and semimetals, every crystal of over 24 atoms, and those with Pr, Nd or a noble gas. Eleven electron barriers with those metals, seven of them Cr's, were then 0.77 eV off, or 0.43 without Cr on BN, which was 2.2 eV too low. Three more were stopped unfinished.", "properties": {"electron barrier": {"bar": "missed, with an error in a change of substrate of 0.63 eV, against a bar of 0.40 and 1.31 for predicting no change", "least_change_taken_as_resolved": "0.65 eV"}, "hole barrier": {"bar": "missed, with an error in a change of substrate of 0.80 eV, against a bar of 0.40 and 1.71 for predicting no change", "least_change_taken_as_resolved": "0.8 eV"}}, "failed": {"a barrier's change between two metals on one substrate": "an error of 0.44 eV, against a bar of 0.40 and 0.38 for predicting no change", "work of separation": "an error in a change of 1.04 J/m², against a bar of 0.45 and 0.54 for predicting no change"}}, "known_limit": "Against measurements of liquid metals on crystals with a gap, this method's works of separation did worse than predicting no change. They are those of ideal, clean faces, and can be many times the measured ones, above all on diamond, SiC and nitrides. Our DFT code often warns that a k-mesh, which is shifted off Γ, lacks the crystal's symmetry. For 107 bulk crystals with that warning, the HSE06 gaps were within 0.1 eV of VASP's. Its effect on the slabs is untested.", "warnings": ["Nothing tests how far the two crystals would react in time, or whether this interface could be grown. Other faces, endings or oxygen contents can give very different values."], "substrate": {"formula": "CuAlS2", "space_group": "I-42d", "lattice_lengths_A": [5.277, 5.277, 10.446], "face": "(103)", "cells_in_the_ending": 1, "outer_planes_before_relaxing": "S, Al at 0.4 Å, S at 0.7 Å, Al at 1.1 Å", "on_the_relaxed_bare_face": "each element's outermost atom lies at a depth of 0.0 Å for S, 1.1 Å for Al and 2.0 Å for Cu", "hse06_gap_eV": 3.14, "r2scan_rvv10_gap_without_spin_orbit_coupling_eV": 2.24, "spin_orbit_coupling_included": true, "bare_ionisation_energy_eV": 7.01, "bare_electron_affinity_eV": 3.87}, "film": {"formula": "ZrNi3", "space_group": "P6_3/mmc", "lattice_lengths_A": [5.248, 5.248, 4.263], "face": "(0001)", "cells_in_the_ending": 1, "outer_planes_before_relaxing": "ZrNi₃, ZrNi₃ at 2.1 Å", "on_the_relaxed_bare_face": "each element's outermost atom lies at a depth of 0.0 Å for Zr and 0.0 Å for Ni", "note": "The lattice lengths are the unstrained crystal's, and the bare levels the strained film's.", "bare_work_function_eV": 4.68}, "fit": "4 cells of ZrNi₃(0001) on 2 of CuAlS₂(103), with [11-20] along [010], in 100.1 Å² and 208 atoms; the film is strained by +4.3% and +0.5% in the plane and −2.1% along its normal", "values": {"electron_barrier_eV": 1.66, "hole_barrier_eV": 1.48, "work_of_separation_J_per_m2": 2.36, "shortest_distance_across_A": 2.22, "interface_dipole_eV": -0.85}, "standard_errors": {"work_of_separation_J_per_m2": 0.06, "electron_barrier_eV": 0.02, "hole_barrier_eV": 0.02, "interface_dipole_eV": 0.21, "shortest_distance_across_A": 0.01}, "definitions": {"electron_barrier_eV": "The substrate's conduction edge less the Fermi level.", "hole_barrier_eV": "The Fermi level less the substrate's valence edge.", "work_of_separation_J_per_m2": "The energy to part the interface into two relaxed slabs, with the film still strained.", "shortest_distance_across_A": "The shortest distance between an atom of the substrate and one of the film.", "interface_dipole_eV": "How far joining raises the film's levels against the substrate's, from where a common vacuum level puts them.", "standard_errors": "Rough allowances for tied endings, a field in a slab, charge in r²SCAN's bands or a semimetal's gap on the k-mesh. They aren't statistical, and leave out the method's own error."}, "search": ["the learned potential PET-MAD, with D3's dispersion, relaxed 32 placings of 2 pairs of endings, and has a work of separation of 2.42 J/m² for this one", "CuAlS₂ ends, before relaxing and in one cell of its face, in S, Al at 0.4 Å, S at 0.7 Å, Al at 1.1 Å", "ZrNi₃ ends, before relaxing and in one cell of its face, in ZrNi₃, ZrNi₃ at 2.1 Å"], "other_endings": ["in the same DFT with CuAlS₂ ending in Cu, S at 0.4 Å, Cu at 0.7 Å, S at 1.1 Å, which ranks 0.12 J/m² behind: electron barrier 1.69 eV, hole barrier 1.45 eV, dipole −0.43 eV and work of separation 2.24 J/m², with a bare ionisation energy of 6.56 eV for CuAlS₂ and Ni–S nearest across (its joined cell's furthest atom, of Cu, moved 1.65 Å; less sure, for a rearranged joined cell)", "another pair of endings ties with the first, in this ranking or in the potential's alone, so its values could have come first"], "bonding": "shortest distance across 2.22 Å (Ni–S, the film's atom first); contacts within 1.17 times their covalent radii and 0.7 Å of both atoms' shortest: Ni–S 6.0 per nm² at 2.22–2.44 Å, Ni–Al 10.0 per nm² at 2.32–2.68 Å, Zr–S 6.0 per nm² at 2.52–3.04 Å, Zr–Al 2.0 per nm² at 2.89–2.99 Å, Zr–Cu 1.0 per nm² at 3.21 Å", "structure": {"cell_A": [[5.277, 0.0, 0.0], [0.0, 18.967, 0.0], [0.0, 0.0, 44.8]], "symbols": "Cu S Cu S Al S Al S Cu S Cu S Al S Al S Cu S Cu S Al S Al S Cu S Cu S Al S Al S Cu S Cu S Al S Al S Cu S Cu S Al S Al S Cu S Cu S Al S Al S Cu S Cu S Al S Al S Cu S Cu S Al S Al S Cu S Cu S Al S Al S Cu S Cu S Al S Al S Cu S Cu S Al S Al S Cu S Cu S Al S Al S Cu S Cu S Al S Al S Zr Ni Ni Ni Zr Ni Ni Ni Zr Ni Ni Ni Zr Ni Ni Ni Zr Ni Ni Ni Zr Ni Ni Ni Zr Ni Ni Ni Zr Ni Ni Ni Zr Ni Ni Ni Zr Ni Ni Ni Zr Ni Ni Ni Zr Ni Ni Ni Zr Ni Ni Ni Zr Ni Ni Ni Zr Ni Ni Ni Zr Ni Ni Ni Zr Ni Ni Ni Zr Ni Ni Ni Zr Ni Ni Ni Zr Ni Ni Ni Zr Ni Ni Ni Zr Ni Ni Ni Zr Ni Ni Ni Zr Ni Ni Ni", "substrate_atoms": 112, "positions_from_the_learned_potential_A": [[2.49, 5.1, 7.34], [1.0, 3.79, 6.65], [2.2, 2.19, 7.71], [1.25, 0.19, 7.22], [4.82, 8.17, 8.4], [4.05, 6.07, 8.41], [0.07, 4.16, 8.61], [3.98, 2.37, 9.08], [0.27, 0.52, 9.23], [1.29, 8.3, 9.79], [2.58, 6.42, 10.16], [1.3, 4.55, 10.51], [2.66, 2.77, 10.86], [1.33, 0.96, 11.23], [0.01, 8.64, 11.62], [3.96, 6.84, 11.99], [5.28, 4.99, 12.33], [3.92, 3.17, 12.7], [5.28, 1.35, 13.06], [1.32, 8.98, 13.4], [2.64, 7.19, 13.78], [1.35, 5.37, 14.15], [2.64, 3.55, 14.51], [1.32, 1.76, 14.89], [5.28, 9.39, 15.24], [3.92, 7.57, 15.6], [5.28, 5.75, 15.96], [3.96, 3.9, 16.31], [5.28, 2.11, 16.69], [3.99, 0.29, 17.05], [2.64, 7.96, 17.42], [1.32, 6.16, 17.8], [2.64, 4.32, 18.14], [1.28, 2.49, 18.51], [2.64, 0.67, 18.87], [3.96, 8.31, 19.22], [5.28, 6.52, 19.6], [3.99, 4.7, 19.96], [5.28, 2.88, 20.32], [3.96, 1.09, 20.71], [2.58, 8.68, 21.0], [1.27, 6.88, 21.45], [2.69, 5.1, 21.8], [1.35, 3.26, 22.11], [2.63, 1.44, 22.47], [3.96, 9.06, 22.78], [5.26, 7.28, 23.28], [3.9, 5.54, 23.69], [0.03, 3.76, 23.95], [4.1, 1.81, 24.12], [5.2, 18.8, 24.6], [1.15, 7.64, 25.21], [2.84, 6.07, 25.68], [1.44, 4.05, 25.74], [2.93, 2.2, 25.98], [1.54, 0.38, 26.11], [5.13, 14.59, 7.34], [3.64, 13.27, 6.65], [4.83, 11.67, 7.71], [3.89, 9.68, 7.22], [2.18, 17.65, 8.4], [1.41, 15.55, 8.41], [2.71, 13.65, 8.61], [1.35, 11.86, 9.08], [2.91, 10.0, 9.23], [3.93, 17.78, 9.79], [5.22, 15.9, 10.16], [3.94, 14.03, 10.51], [0.02, 12.26, 10.86], [3.97, 10.44, 11.23], [2.64, 18.13, 11.62], [1.32, 16.32, 11.99], [2.64, 14.47, 12.33], [1.28, 12.65, 12.7], [2.64, 10.83, 13.06], [3.96, 18.47, 13.4], [5.28, 16.68, 13.78], [3.99, 14.86, 14.15], [5.28, 13.03, 14.51], [3.96, 11.24, 14.89], [2.64, 18.88, 15.24], [1.28, 17.06, 15.6], [2.64, 15.24, 15.96], [1.32, 13.39, 16.31], [2.64, 11.6, 16.69], [1.35, 9.78, 17.05], [5.28, 17.44, 17.42], [3.96, 15.65, 17.8], [5.28, 13.8, 18.14], [3.92, 11.98, 18.51], [5.28, 10.16, 18.87], [1.32, 17.79, 19.22], [2.64, 16.0, 19.6], [1.35, 14.18, 19.96], [2.64, 12.36, 20.32], [1.32, 10.57, 20.71], [5.26, 18.18, 21.04], [3.92, 16.37, 21.46], [0.09, 14.61, 21.83], [3.97, 12.77, 22.08], [5.19, 10.92, 22.42], [1.39, 18.54, 22.83], [2.7, 16.77, 23.35], [1.29, 15.07, 23.73], [2.51, 13.18, 23.79], [1.29, 11.31, 24.13], [2.38, 9.34, 24.4], [3.97, 17.03, 25.28], [0.22, 15.33, 25.81], [4.01, 13.52, 25.53], [0.09, 11.71, 25.99], [3.72, 9.98, 26.13], [2.64, 10.45, 38.12], [3.95, 8.09, 38.15], [5.27, 10.49, 38.15], [1.32, 8.09, 38.15], [5.28, 8.92, 36.1], [4.04, 11.34, 36.13], [2.64, 8.75, 36.12], [1.23, 11.34, 36.13], [2.64, 10.45, 34.05], [3.86, 8.03, 34.03], [5.28, 10.64, 34.03], [1.41, 8.03, 34.03], [0.02, 8.93, 31.97], [4.06, 11.38, 31.98], [2.66, 8.7, 31.97], [1.2, 11.39, 31.97], [2.64, 10.46, 30.03], [3.96, 8.08, 29.83], [5.27, 10.59, 29.9], [1.44, 8.08, 29.84], [0.11, 8.87, 27.67], [3.91, 11.28, 27.92], [2.69, 8.97, 27.85], [1.27, 11.33, 27.95], [5.28, 15.19, 38.12], [1.31, 12.83, 38.15], [2.64, 15.24, 38.15], [3.96, 12.83, 38.15], [2.64, 13.66, 36.1], [1.4, 16.08, 36.13], [5.28, 13.5, 36.12], [3.87, 16.08, 36.13], [5.27, 15.2, 34.05], [1.22, 12.77, 34.03], [2.64, 15.38, 34.03], [4.05, 12.77, 34.03], [2.61, 13.67, 31.95], [1.38, 16.07, 31.94], [5.24, 13.52, 31.94], [3.84, 16.07, 31.94], [5.21, 15.2, 29.84], [1.18, 12.81, 29.86], [2.59, 15.34, 29.82], [4.01, 12.79, 29.81], [2.55, 13.65, 27.74], [1.29, 16.02, 27.8], [5.24, 13.58, 27.63], [3.81, 16.09, 27.7], [2.64, 0.96, 38.12], [3.95, 17.57, 38.15], [5.27, 1.01, 38.15], [1.32, 17.57, 38.15], [5.28, 18.4, 36.1], [4.04, 1.86, 36.13], [2.64, 18.24, 36.12], [1.23, 1.86, 36.13], [2.64, 0.97, 34.05], [3.86, 17.51, 34.03], [5.28, 1.16, 34.03], [1.41, 17.51, 34.03], [5.25, 18.38, 31.97], [4.06, 1.86, 31.97], [2.61, 18.2, 31.95], [1.23, 1.85, 31.97], [2.65, 0.95, 29.93], [3.78, 17.49, 29.82], [0.01, 1.05, 29.88], [1.32, 17.51, 29.83], [5.13, 18.35, 27.73], [4.1, 1.91, 27.95], [2.54, 18.3, 27.81], [1.31, 1.78, 27.86], [5.28, 5.71, 38.12], [1.31, 3.34, 38.15], [2.64, 5.75, 38.15], [3.96, 3.35, 38.15], [2.64, 4.18, 36.1], [1.4, 6.6, 36.13], [5.28, 4.01, 36.12], [3.87, 6.6, 36.13], [5.27, 5.71, 34.05], [1.22, 3.29, 34.03], [2.64, 5.9, 34.03], [4.05, 3.29, 34.03], [2.65, 4.18, 31.94], [1.42, 6.61, 31.96], [0.03, 4.01, 31.97], [3.9, 6.6, 31.96], [0.05, 5.72, 29.87], [1.22, 3.22, 29.86], [2.68, 6.0, 29.91], [4.13, 3.28, 29.93], [2.72, 4.24, 28.04], [1.4, 6.62, 27.78], [0.08, 4.07, 27.67], [3.89, 6.61, 27.8]], "relaxed_positions_A": [[2.49, 5.1, 7.34], [1.0, 3.79, 6.65], [2.2, 2.19, 7.71], [1.25, 0.19, 7.22], [4.82, 8.17, 8.4], [4.05, 6.07, 8.41], [0.07, 4.16, 8.61], [3.98, 2.37, 9.08], [0.27, 0.52, 9.23], [1.29, 8.3, 9.79], [2.58, 6.42, 10.16], [1.3, 4.55, 10.51], [2.66, 2.77, 10.86], [1.33, 0.96, 11.23], [0.01, 8.64, 11.62], [3.96, 6.84, 11.99], [5.28, 4.99, 12.33], [3.92, 3.17, 12.7], [5.28, 1.35, 13.06], [1.32, 8.98, 13.4], [2.64, 7.19, 13.78], [1.35, 5.37, 14.15], [2.64, 3.55, 14.51], [1.32, 1.76, 14.89], [5.28, 9.39, 15.24], [3.92, 7.57, 15.6], [5.28, 5.75, 15.96], [3.96, 3.9, 16.31], [5.28, 2.11, 16.69], [3.99, 0.29, 17.05], [2.64, 7.96, 17.42], [1.32, 6.16, 17.8], [2.64, 4.32, 18.14], [1.28, 2.49, 18.51], [2.64, 0.67, 18.87], [3.96, 8.31, 19.22], [5.28, 6.52, 19.6], [3.99, 4.7, 19.96], [5.28, 2.88, 20.32], [3.96, 1.09, 20.71], [2.58, 8.69, 21.01], [1.27, 6.88, 21.45], [2.68, 5.11, 21.81], [1.34, 3.26, 22.11], [2.63, 1.44, 22.48], [3.98, 9.06, 22.78], [5.28, 7.28, 23.29], [3.9, 5.55, 23.7], [0.05, 3.78, 23.95], [4.08, 1.84, 24.14], [5.19, 18.83, 24.58], [1.2, 7.67, 25.19], [2.86, 6.09, 25.71], [1.43, 4.08, 25.76], [2.89, 2.18, 25.99], [1.51, 0.38, 26.13], [5.13, 14.59, 7.34], [3.64, 13.27, 6.65], [4.83, 11.67, 7.71], [3.89, 9.68, 7.22], [2.18, 17.65, 8.4], [1.41, 15.55, 8.41], [2.71, 13.65, 8.61], [1.35, 11.86, 9.08], [2.91, 10.0, 9.23], [3.93, 17.78, 9.79], [5.22, 15.9, 10.16], [3.94, 14.03, 10.51], [0.02, 12.26, 10.86], [3.97, 10.44, 11.23], [2.64, 18.13, 11.62], [1.32, 16.32, 11.99], [2.64, 14.47, 12.33], [1.28, 12.65, 12.7], [2.64, 10.83, 13.06], [3.96, 18.47, 13.4], [5.28, 16.68, 13.78], [3.99, 14.86, 14.15], [5.28, 13.03, 14.51], [3.96, 11.24, 14.89], [2.64, 18.88, 15.24], [1.28, 17.06, 15.6], [2.64, 15.24, 15.96], [1.32, 13.39, 16.31], [2.64, 11.6, 16.69], [1.35, 9.78, 17.05], [5.28, 17.44, 17.42], [3.96, 15.65, 17.8], [5.28, 13.8, 18.14], [3.92, 11.98, 18.51], [5.28, 10.16, 18.87], [1.32, 17.79, 19.22], [2.64, 16.0, 19.6], [1.35, 14.18, 19.96], [2.64, 12.36, 20.32], [1.32, 10.57, 20.71], [5.26, 18.19, 21.05], [3.92, 16.38, 21.46], [0.08, 14.62, 21.84], [3.97, 12.77, 22.08], [5.2, 10.92, 22.43], [1.39, 18.55, 22.83], [2.71, 16.77, 23.35], [1.29, 15.06, 23.74], [2.55, 13.18, 23.82], [1.27, 11.34, 24.16], [2.41, 9.4, 24.38], [3.98, 17.05, 25.25], [0.22, 15.37, 25.8], [4.02, 13.54, 25.57], [0.07, 11.71, 26.03], [3.72, 9.97, 26.15], [2.63, 10.43, 38.17], [3.94, 8.07, 38.19], [5.27, 10.48, 38.19], [1.31, 8.07, 38.2], [5.27, 8.9, 36.15], [4.03, 11.33, 36.17], [2.63, 8.74, 36.17], [1.22, 11.33, 36.17], [2.63, 10.44, 34.09], [3.85, 8.01, 34.08], [5.27, 10.62, 34.08], [1.4, 8.01, 34.08], [0.01, 8.91, 32.0], [4.05, 11.37, 32.01], [2.65, 8.69, 32.0], [1.19, 11.38, 32.0], [2.63, 10.43, 30.07], [3.94, 8.06, 29.86], [5.26, 10.55, 29.92], [1.43, 8.04, 29.86], [0.06, 8.79, 27.67], [3.9, 11.26, 27.95], [2.66, 8.98, 27.91], [1.28, 11.3, 27.97], [5.27, 15.18, 38.17], [1.3, 12.81, 38.19], [2.63, 15.22, 38.19], [3.95, 12.82, 38.2], [2.63, 13.65, 36.15], [1.4, 16.07, 36.17], [5.27, 13.48, 36.17], [3.86, 16.07, 36.17], [5.27, 15.18, 34.09], [1.21, 12.75, 34.08], [2.63, 15.37, 34.08], [4.04, 12.75, 34.08], [2.61, 13.66, 31.99], [1.38, 16.06, 31.97], [5.24, 13.53, 31.98], [3.84, 16.06, 31.98], [5.22, 15.19, 29.89], [1.17, 12.79, 29.89], [2.58, 15.33, 29.85], [4.0, 12.77, 29.85], [2.54, 13.63, 27.78], [1.28, 16.0, 27.82], [5.23, 13.59, 27.69], [3.85, 16.05, 27.8], [2.63, 0.95, 38.17], [3.94, 17.55, 38.19], [5.27, 1.0, 38.19], [1.31, 17.56, 38.2], [5.27, 18.39, 36.15], [4.03, 1.84, 36.17], [2.63, 18.22, 36.17], [1.22, 1.84, 36.17], [2.63, 0.96, 34.09], [3.85, 17.5, 34.08], [5.27, 1.14, 34.08], [1.4, 17.5, 34.08], [5.25, 18.37, 32.0], [4.06, 1.85, 32.0], [2.61, 18.2, 31.99], [1.22, 1.84, 32.0], [2.64, 0.94, 29.97], [3.8, 17.5, 29.87], [-0.0, 1.03, 29.91], [1.33, 17.51, 29.86], [5.14, 18.33, 27.75], [4.06, 1.88, 27.97], [2.56, 18.33, 27.85], [1.3, 1.76, 27.91], [5.27, 5.69, 38.17], [1.3, 3.33, 38.19], [2.63, 5.74, 38.19], [3.95, 3.33, 38.2], [2.63, 4.16, 36.15], [1.4, 6.58, 36.17], [5.27, 4.0, 36.17], [3.86, 6.58, 36.17], [5.27, 5.7, 34.09], [1.21, 3.27, 34.08], [2.63, 5.88, 34.08], [4.04, 3.27, 34.08], [2.64, 4.17, 32.0], [1.4, 6.58, 32.0], [0.01, 4.01, 32.0], [3.88, 6.58, 31.99], [0.02, 5.7, 29.91], [1.22, 3.23, 29.9], [2.66, 5.95, 29.94], [4.11, 3.27, 29.95], [2.71, 4.22, 28.04], [1.33, 6.56, 27.85], [0.06, 4.08, 27.73], [3.86, 6.58, 27.84]], "largest_force_eV_per_A": 0.016}, "run_times": ["structure search with the learned potential PET-MAD and D3 (208 atoms): 534 s on 16 vCPUs (AMD EPYC).", "r²SCAN+rVV10 potentials and edges of a bulk crystal in our DFT code (8 atoms): 6 s on 16 vCPUs (AMD EPYC).", "HSE06 band edges of a bulk crystal in our DFT code (8 atoms): 15 s on 16 vCPUs (AMD EPYC).", "r²SCAN+rVV10 relaxation of a slab in our DFT code, 5 runs (96 to 208 atoms): 133 to 1,583 s each on 16 vCPUs (AMD EPYC, Intel Xeon).", "r²SCAN+rVV10 single point of a slab in our DFT code, 2 runs (208 atoms): 356 to 847 s each on 60 vCPUs (AMD EPYC, Intel Xeon).", "r²SCAN+rVV10 single point of a slab in our DFT code, 3 runs (96 to 112 atoms): 152 to 194 s each on 16 vCPUs (AMD EPYC, Intel Xeon)."]}